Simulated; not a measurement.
{"formula": "Cu2Cr3HfSe8", "space_group": "R-3m", "property": "magnetocrystalline anisotropy and orbital moments", "method": {"name": "r²SCAN with spin–orbit coupling, in the projected form, by second variation, summed by tetrahedra, without the spins' canting", "program": "dft", "known_error": "On 20 ferromagnetic metals in our tests, given their measured structures and orders, it had the measured easy direction for 16 and the anisotropy constant within a factor of two for 10, but another order can reverse its sign. r²SCAN has no unique form for spins that can tilt. On 60 random magnets with small cells, in the DFT code but with smearing, older PAW data and coarser k-meshes, the spin–orbit part in its multicollinear form, which we trust less, differed from the projected form's by a median of 21%, and had the other sign for 6."}, "notes": ["These values belong to the calculated collinear order, which may well not be the real one, and another order would have others.", "With so heavy an element, second variation can be a third off a self-consistent result.", "The anisotropy is for 0 K, and includes the dipolar energy. We haven't tested the orbital moments against measurements.", "An element's sites are numbered as they come in the structure.", "The remaining notes are on the crystal's structure and ground state.", "Without a U, r²SCAN can turn an insulating sulfide or selenide with moments into a metal, as r²SCAN did GaV₄S₈ in our tests, though most such metals had no gap in HSE06 either.", "r²SCAN can give a metal moments that are too large, or that the real one lacks, and can choose the wrong order."], "caution": "Some of these results are doubtful; see the notes after them.", "values": {"anisotropy_constant_MJ_per_m3": -0.14, "anisotropy_energy_meV_per_magnetic_atom": -0.084, "easy_plane_at_right_angles_to": "c", "direction_is_clear_of_the_k_point_error": false, "spin_magnetisation_T": 0.34, "orbital_moments_μB": {"spins along c": {"Cu": 0.006, "Cr": -0.001, "Hf": -0.004, "Se1": 0.009, "Se2": 0.006}, "spins along a": {"Cu": 0.006, "Cr": -0.004, "Hf": 0.0, "Se1": 0.006, "Se2": 0.006}}}, "structure": {"cell": {"a": 7.492, "c": 18.017}, "sites": [["Cu", "6c", 0, 0, 0.3733], ["Cr", "9d", 0.5, 0, 0.5], ["Hf", "3a", 0, 0, 0], ["Se", "6c", 0, 0, 0.2415], ["Se", "18h", 0.1622, 0.8378, 0.0889]], "relaxed_in": "r²SCAN", "starting_structure": "a guess, made by putting other elements into another crystal's structure, and relaxing or resizing it with learned potentials"}, "ground_state": {"method": "r²SCAN", "program": "dft", "energy_above_hull_meV_per_atom": 6, "magnetic_order": "ferromagnetic", "kind_of_order_is_decided_in_this_method": false}, "notes_on_the_results": {"notes": ["Spin–orbit coupling is added to the collinear state by second variation. In r²SCAN the spin moments within atomic spheres are Cu −0.09, Cr 2.90, Se1 −0.11, Se2 −0.08 μB.", "The spins come out lying in the plane at right angles to c. Along c they cost 0.084 meV per magnetic atom more, so K = −0.138 MJ/m³, to within about 0.073 from the k-points and how they are summed. K is too near its error, so which direction is easier isn't settled.", "In meV per magnetic atom, the energy along a less that along c is made of −0.052 from spin–orbit coupling in second variation with smearing, −0.007 from removing the smearing and −0.024 from the dipolar fields between the atoms (without a sample's shape). Half the change in each element's spin–orbit energy is Cu −0.004, Cr −0.006, Hf −0.070, Se +0.044. That splits what two elements cause together equally between them, and would add up to the first part if second order were exact.", "Orbital moments are means over a site's atoms, projected on orthogonalised (Löwdin) atomic orbitals, in second variation, and positive where parallel to the atom's spin.", "The anisotropy field 2|K|/M would be 1.03 T, but no field, magnetic hardness or energy product is given as a value, since K's sign isn't settled.", "The dipolar part is summed over the spin density of the run without spin–orbit coupling. It leaves out each atom's field on itself, taking an atom to be all the points that lie nearest to it. With touching spheres as the atoms, it would be −0.023 meV per magnetic atom, in place of −0.024.", "In its projected form, r²SCAN sees the spin density only along the direction that is being tested, so a tilt of the spins away from that direction has no exchange field. Symmetry lets the spins cant when they lie along some of these directions. The projected form leaves out the energy of that canting, which can exceed the whole anisotropy, and reverse its sign.", "The finest k-mesh has 3,375 points. The directions' energies are summed on it by tetrahedra, which have no smearing but converge more slowly with the k-mesh. The density, the spin and orbital moments and the elements' shares have a Gaussian smearing of 0.1 eV. The PAW data and the cutoff, of 528 eV, are the defaults of the DFT code.", "The remaining notes are on the crystal's structure and ground state.", "The magnetic order is undecided, since the lowest states are too close to rank with confidence."]}, "run_times": {"this_property": ["r²SCAN single point (14 atoms, 5×5×5 k-mesh, spin-polarised): 61 s on 4 vCPUs (Intel Xeon).", "NumPy and SciPy, dipolar sum over the spin density: 23 s on 4 vCPUs (Intel Xeon).", "r²SCAN single point with force-theorem magnetic anisotropy, continued from the converged state, 2 runs (14 atoms, 5×5×5 k-mesh, spin-polarised): 8.3 min (10×10×10 k-mesh for the non-self-consistent bands) and 20 min (15×15×15 k-mesh for the non-self-consistent bands) on 4 vCPUs (Intel Xeon).", "Together these used 2.0 vCPU-hours."]}}